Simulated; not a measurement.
{"series": "Adsorption of Hacac on TiN(111), beyond DFT", "what_changes": "how the surface is ended", "about": "These values are gathered from the members' own records, and the series may have further members that aren't given here. A pair of members is compared in the methods that have both. The methods disagree on it if two put it in opposite orders, each by more than any stated margin, and it's otherwise too close to tell if one is within that margin. Signs are counted likewise. A percentage is null where the mean size is within the margin. Agreement between methods doesn't show that they're right.", "quantities": [{"quantity": "adsorption energy, in eV", "methods_and_checks": ["Plane-wave PAW DFT, with one adsorbate in a periodic slab's cell. A learned potential proposed the poses, r²SCAN+rVV10 relaxed the best, and the other functionals took its lowest structure, which they relaxed again on metals and left as it was elsewhere, so another form may be lower in them. Each value is for the lowest structure found in which the adsorbate stays whole, counted from the clean slab and the free adsorbate, and is negative for binding. A member that reacted in every start, or in effect in its lowest structure, is missing. Reactions weren't searched for and no barrier was calculated, so a member with no remark on a lower product may be only metastable too. Members can also differ in their cell, as each one's coverage shows, and unlike surfaces in their slab's thickness and in how fully they're ended. The methods beyond DFT are single points on r²SCAN+rVV10's structures. The RPA takes the whole slab and PBEsol's orbitals, and rSE adds renormalised single excitations. A CCSD(T)-corrected value is RPA+rSE's on the slab, or failing that r²SCAN+rVV10's, plus CCSD(T)'s difference from it on a capped cluster."], "members": [{"member": "TiN(111), with a full layer of NH in the places of the next N", "note": "1.1 per nm²; no bond to the surface; in r²SCAN+rVV10 its class is unchecked against measurements; in RPA its class is unchecked against measurements", "RPA": -0.45, "r²SCAN+rVV10": -0.63, "rev-vdW-DF2": -0.53, "vdW-DF2": -0.54}, {"member": "TiN(111), with a full layer of O in the places of the next N", "note": "1.1 per nm²; O bonded to the surface's Ti at 1.91 Å, hydrogen-bonded, with 3 Ti–N bonds of the slab opened; the search also met a lower product of a reaction, at -1.61 eV in r²SCAN+rVV10; in r²SCAN+rVV10 its class is unchecked against measurements; in RPA its class is unchecked against measurements", "RPA": -0.8, "r²SCAN+rVV10": -1.08, "rev-vdW-DF2": -0.91, "vdW-DF2": -1.56}, {"member": "TiN(111), with a full layer of O in the places of the next N, and H on one O in three", "note": "1.1 per nm²; hydrogen-bonded; in r²SCAN+rVV10 its class is unchecked against measurements; in RPA its class is unchecked against measurements", "RPA": -0.9, "r²SCAN+rVV10": -1.06, "rev-vdW-DF2": -0.96, "vdW-DF2": -0.94}], "agreement": {"margin": 0.05, "all methods": {"on_each_member's_sign": {"agree": 3, "disagree": 0}, "on_each_pair's_order": {"agree": 2, "disagree": 1}}, "r²SCAN+rVV10 against RPA": {"on_each_member's_sign": {"agree": 3, "disagree": 0}, "on_each_pair's_order": {"agree": 2, "disagree": 0, "too_close_to_tell": 1}, "mean_difference": -0.207, "mean_absolute_difference_as_percent_of_the_mean_size": 28.8, "mean_absolute_difference_in_changes_between_members_as_percent_of_their_mean_size": 26.7}, "rev-vdW-DF2 against RPA": {"on_each_member's_sign": {"agree": 3, "disagree": 0}, "on_each_pair's_order": {"agree": 2, "disagree": 0, "too_close_to_tell": 1}, "mean_difference": -0.0833, "mean_absolute_difference_as_percent_of_the_mean_size": 11.6, "mean_absolute_difference_in_changes_between_members_as_percent_of_their_mean_size": 11.1}, "vdW-DF2 against RPA": {"on_each_member's_sign": {"agree": 3, "disagree": 0}, "on_each_pair's_order": {"agree": 2, "disagree": 1}, "mean_difference": -0.297, "mean_absolute_difference_as_percent_of_the_mean_size": 41.4, "mean_absolute_difference_in_changes_between_members_as_percent_of_their_mean_size": 160.0}}}]}